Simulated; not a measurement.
{"series": "Pairs of Fe on a site of Ga with a defect on a site of N in wurtzite GaN, at the charge 0", "what_changes": "the partner", "about": "These values are gathered from the members' own records, and the series may have further members that aren't given here. A pair of members is compared in the methods that have both. The methods disagree on it if two put it in opposite orders, each by more than any stated margin, and it's otherwise too close to tell if one is within that margin. Signs are counted likewise. A percentage is null where the mean size is within the margin. Agreement between methods doesn't show that they're right.", "quantities": [{"quantity": "the relaxation volume, in Å³", "methods_and_checks": ["Plane-wave PAW DFT, from supercells' stresses, with each method on its own lattice. Against measurements, and as a share of their mean size, HSE06 missed the volumes of 12 dopants in Si, Ge, GaAs and diamond by 20% on average, the pressure shifts of 16 levels in Si, Ge, GaAs and InP by 19%, and the traceless dipoles of 6 defects in Si and diamond by 26%, with every clear sign right. Most of those levels' shifts are largely the band's own. No other host was checked, and so no oxide or nitride."], "members": [{"member": "As on a site of N", "HSE06": 17.4, "DD-r²SCAN": 17.3, "r²SCAN": 17.2}, {"member": "O on a site of N", "HSE06": 2.7, "DD-r²SCAN": 2.7, "r²SCAN": 2.5}, {"member": "P on a site of N", "HSE06": 14.7, "DD-r²SCAN": 14.7, "r²SCAN": 14.5}, {"member": "S on a site of N", "HSE06": 13.9, "DD-r²SCAN": 13.9, "r²SCAN": 13.4}, {"member": "a vacancy of N", "HSE06": -1.7, "DD-r²SCAN": -2.0, "r²SCAN": -3.2}], "agreement": {"margin": 0.7, "all methods": {"on_each_member's_sign": {"agree": 5, "disagree": 0}, "on_each_pair's_order": {"agree": 10, "disagree": 0}}, "DD-r²SCAN against HSE06": {"on_each_member's_sign": {"agree": 5, "disagree": 0}, "on_each_pair's_order": {"agree": 10, "disagree": 0}, "mean_difference": -0.08, "mean_absolute_difference_as_percent_of_the_mean_size": 0.8, "mean_absolute_difference_in_changes_between_members_as_percent_of_their_mean_size": 1.4}, "r²SCAN against HSE06": {"on_each_member's_sign": {"agree": 5, "disagree": 0}, "on_each_pair's_order": {"agree": 10, "disagree": 0}, "mean_difference": -0.52, "mean_absolute_difference_as_percent_of_the_mean_size": 5.2, "mean_absolute_difference_in_changes_between_members_as_percent_of_their_mean_size": 5.8}}}]}